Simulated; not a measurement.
{"material": "amorphous Si₆₉Y₂₃La₈ oxide", "family": "silicate, aluminate and oxynitride glasses", "design": {"Al": 0, "Mg": 0, "Sr": 0, "La": 8, "Y": 23, "Sc": 0, "Ta": 0, "Ti": 0, "nitrogen": 0}, "nominal_atomic_percent": {"Si": 24.25, "Y": 8.08, "La": 2.81, "O": 64.85}, "method": "One small cell of this glass, which a learned potential quenched from the melt. r²SCAN in the DFT code relaxed the atoms without spin, in a cell whose volume the potential had set, and HSE06 was run on the result. A gap lies between a cell's highest filled and lowest empty levels at Γ, so tail and defect states count. The formation energy is from the elements' crystals and O₂ and N₂ molecules, with no correction. The quench is many orders of magnitude faster than any real melt's, and the glass has no hydrogen or pores, so a deposited film may be denser or lighter. This composition may crystallise or unmix when it is really melted.", "check_against_measurements": "None of these values has been checked against measurements.", "atoms_in_the_cell": {"La": 2, "O": 50, "Si": 19, "Y": 6}, "shows_crystalline_order": false, "formation_energy_ev_per_atom": -3.161, "r2scan_gap_ev": 4.386, "hse06_gap_ev": 5.515, "relaxation": {"converged": true, "steps": 6, "energy_change_ev": -0.109, "largest_force_left_ev_per_angstrom": 0.036}, "structure_from_the_learned_potential": {"cubic_cell_side_angstrom": 10.358, "positions_angstrom": {"La": [[9.222, 4.419, 5.616], [9.701, 0.562, 6.078]], "O": [[7.959, 2.494, 4.463], [6.66, 6.067, 3.695], [2.437, 1.085, 2.194], [6.293, 2.147, 8.999], [9.065, 9.317, 0.394], [3.319, 3.666, 1.825], [7.455, 6.314, 6.628], [5.291, 3.076, 5.179], [8.297, 9.0, 6.272], [0.688, 5.039, 0.309], [4.65, 9.25, 2.567], [2.058, 6.542, 6.663], [8.707, 7.399, 2.194], [8.029, 3.388, 7.265], [10.147, 1.224, 2.041], [0.91, 5.448, 4.506], [1.876, 7.17, 1.176], [1.104, 9.037, 7.348], [7.339, 9.687, 2.392], [1.279, 7.0, 9.035], [4.456, 6.046, 2.012], [8.93, 4.89, 3.016], [8.739, 1.059, 8.287], [6.368, 9.143, 8.609], [3.603, 5.114, 5.052], [5.049, 7.285, 6.361], [0.468, 2.86, 6.009], [2.559, 7.341, 4.169], [6.067, 8.859, 4.585], [8.97, 6.943, 4.629], [5.972, 6.565, 8.8], [3.617, 10.063, 7.42], [1.848, 10.06, 9.666], [5.395, 4.07, 0.298], [1.111, 9.284, 2.401], [9.584, 2.893, 0.034], [3.197, 5.338, 10.106], [4.293, 8.234, 10.025], [1.746, 2.475, 0.103], [6.898, 2.135, 1.229], [5.881, 0.948, 3.948], [3.075, 3.181, 6.76], [0.966, 3.736, 8.384], [1.412, 1.203, 7.649], [6.799, 7.855, 0.538], [4.323, 1.681, 0.412], [5.237, 4.755, 7.102], [6.756, 1.271, 6.494], [9.874, 6.951, 7.022], [0.825, 0.579, 4.428]], "Si": [[5.81, 8.004, 9.593], [8.147, 6.279, 3.291], [5.978, 9.818, 3.29], [5.774, 2.49, 0.157], [1.006, 7.399, 7.52], [1.556, 2.787, 7.179], [2.182, 10.131, 8.073], [8.55, 7.444, 6.167], [0.99, 0.475, 2.851], [4.294, 4.001, 6.05], [5.887, 6.241, 7.237], [2.25, 6.058, 5.126], [4.164, 4.868, 1.008], [0.612, 3.584, 9.979], [2.976, 2.24, 1.162], [7.966, 8.628, 1.301], [6.497, 2.012, 4.998], [1.827, 6.166, 10.293], [7.481, 2.035, 7.9]], "Y": [[10.085, 0.65, 10.103], [8.619, 2.806, 2.175], [5.583, 9.464, 6.705], [0.667, 7.209, 2.94], [4.801, 7.109, 3.851], [3.041, 9.135, 1.066]]}}, "structure_relaxed_by_dft": {"cubic_cell_side_angstrom": 10.358, "positions_angstrom": {"La": [[9.2, 4.424, 5.63], [9.708, 0.54, 6.102]], "O": [[7.939, 2.541, 4.434], [6.674, 6.03, 3.701], [2.425, 1.086, 2.181], [6.269, 2.141, 8.981], [9.044, 9.306, 0.398], [3.306, 3.682, 1.806], [7.449, 6.342, 6.653], [5.288, 3.072, 5.194], [8.332, 9.009, 6.256], [0.714, 5.036, 0.306], [4.676, 9.239, 2.558], [2.072, 6.533, 6.666], [8.7, 7.404, 2.204], [8.022, 3.383, 7.26], [10.138, 1.241, 2.02], [0.902, 5.445, 4.523], [1.9, 7.165, 1.18], [1.123, 9.029, 7.343], [7.342, 9.689, 2.405], [1.293, 7.003, 9.038], [4.465, 6.054, 2.005], [8.962, 4.912, 2.999], [8.715, 1.062, 8.313], [6.412, 9.077, 8.568], [3.594, 5.102, 5.057], [5.044, 7.31, 6.386], [0.466, 2.867, 6.007], [2.562, 7.324, 4.171], [6.085, 8.841, 4.59], [8.967, 6.942, 4.643], [5.949, 6.53, 8.843], [3.617, 10.081, 7.457], [1.822, 10.055, 9.669], [5.404, 4.061, 0.308], [1.096, 9.288, 2.38], [9.577, 2.915, 0.012], [3.226, 5.356, 10.097], [4.3, 8.281, 9.988], [1.732, 2.47, 0.106], [6.899, 2.105, 1.194], [5.887, 0.948, 3.95], [3.079, 3.17, 6.776], [0.976, 3.726, 8.382], [1.395, 1.197, 7.647], [6.757, 7.869, 0.57], [4.312, 1.666, 0.428], [5.244, 4.768, 7.099], [6.78, 1.258, 6.477], [9.886, 6.952, 7.022], [0.775, 0.56, 4.402]], "Si": [[5.82, 7.991, 9.59], [8.154, 6.286, 3.299], [5.988, 9.807, 3.31], [5.756, 2.48, 0.141], [1.015, 7.393, 7.52], [1.553, 2.78, 7.176], [2.183, 10.134, 8.084], [8.554, 7.454, 6.181], [0.972, 0.478, 2.83], [4.29, 4.002, 6.061], [5.876, 6.258, 7.266], [2.246, 6.051, 5.129], [4.176, 4.878, 1.009], [0.619, 3.582, 9.971], [2.964, 2.25, 1.162], [7.948, 8.63, 1.314], [6.5, 2.019, 4.992], [1.849, 6.164, 10.292], [7.47, 2.032, 7.897]], "Y": [[10.065, 0.63, 10.103], [8.6, 2.855, 2.125], [5.569, 9.478, 6.721], [0.684, 7.2, 2.936], [4.823, 7.108, 3.864], [3.076, 9.152, 1.048]]}}, "run_times": ["a learned potential's quench at 7 K/ps in LAMMPS, 4 melts to a run, 4 runs (401 atoms): 4,152 to 4,268 s each on 4 vCPUs (AMD EPYC).", "a learned potential's quench of 6 small cells in LAMMPS (77 atoms): 247 s on 4 vCPUs (AMD EPYC).", "r²SCAN relaxation, 6 runs (77 to 82 atoms): 36 to 74 s each on 16 vCPUs (AMD EPYC, Intel Xeon).", "r²SCAN single point, 6 runs (77 to 82 atoms): 6 to 11 s each on 16 vCPUs (AMD EPYC, Intel Xeon).", "HSE06 single point, 6 runs (77 to 82 atoms): 11 to 22 s each on 16 vCPUs (AMD EPYC, Intel Xeon)."]}